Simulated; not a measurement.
{"material": "Fm-3m LaSe(100) on R-3m RbLuSe₂(0001)", "family": "metals on semiconductors and insulators", "design": {"substrate": "RbLuSe2", "film": "LaSe", "fit": 1}, "method": "One abrupt interface between two stoichiometric slabs in vacuum, at 0 K, with the film strained to the substrate. Indices are on the axes of each space group's standard setting. Each crystal was relaxed beforehand in r²SCAN+rVV10 in VASP. The learned potential PET-MAD ranked its faces and endings, and with D3 chose the arrangement, and but for magnetic metals and some other magnets set the film's thinning and inner displacements and each slab's far face, which DFT holds as they are. r²SCAN+rVV10 in our DFT code (PAW, 480 eV, dipole correction) relaxed up to 6 Å on each side of the interface, and the same atoms of each slab alone, for up to three pairs of endings. The values are those of the pair with the highest work of separation less the cost of its two cuts, which is the potential's less what the bare slabs gain in DFT. Band edges are those of the unstrained bulk crystals in HSE06, plus any spin–orbit shift from r²SCAN in VASP, lined up by the atoms' potentials in each slab's middle, and followed to the interface along any field there.", "check_against_measurements": {"summary": "The barriers were compared with published measurements on 249 pairs, whatever face was measured and with a pair's two barriers related by its measured gap, and were 0.45 eV off for electrons and 0.53 for holes (root mean square), with the largest misses on wide gaps. Their differences between two substrates under one metal beat predicting none, though for electrons only narrowly without the gaps of over 5 eV, but those between two metals on one substrate didn't: they were 0.44 eV off against 0.38, though 70% of those measured at 0.2 eV or more had the right sign. The works were compared with those of 62 pairs, mostly from liquid drops on ceramics or glass and then raised by 28% (the median by which the solid metals' calculated surface energies exceed their liquids' measured surface tensions), and were 0.76 J/m² too high on average, most of all on nitrides, SiC and diamond, and their differences were worse than predicting none (1.04 against 0.54 J/m²). The dipole is unchecked. Where two metals' barriers were calculated to differ by 0.65 eV or more, the measured difference was typically a third of that, so a ranking of metals is the calculation's, and may not hold in real contacts. The 25 electron barriers that were calculated at 0.6 eV or less, with 1.5 eV or more for holes, were 0.5 eV too low on average. About a fifth of the library was added after this comparison: most of its magnets, ordered alloys and semimetals, every crystal of over 24 atoms, and those with Pr, Nd or a noble gas. Eleven electron barriers with those metals, seven of them Cr's, were then 0.77 eV off, or 0.43 without Cr on BN, which was 2.2 eV too low. Three more were stopped unfinished.", "properties": {"electron barrier": {"bar": "missed, with an error in a change of substrate of 0.63 eV, against a bar of 0.40 and 1.31 for predicting no change", "least_change_taken_as_resolved": "0.65 eV"}, "hole barrier": {"bar": "missed, with an error in a change of substrate of 0.80 eV, against a bar of 0.40 and 1.71 for predicting no change", "least_change_taken_as_resolved": "0.8 eV"}}, "failed": {"a barrier's change between two metals on one substrate": "an error of 0.44 eV, against a bar of 0.40 and 0.38 for predicting no change", "work of separation": "an error in a change of 1.04 J/m², against a bar of 0.45 and 0.54 for predicting no change"}}, "known_limit": "Against measurements of liquid metals on crystals with a gap, this method's works of separation did worse than predicting no change. They are those of ideal, clean faces, and can be many times the measured ones, above all on diamond, SiC and nitrides. Where our DFT code holds a lanthanide's 4f shell in the core, it uses pslibrary's PAW files with an added f projector. That projector was set by agreement with VASP, so a repeat in VASP isn't wholly independent.", "warnings": ["The 4f electrons of Lu are held in the core, as for a trivalent atom, by pslibrary's PAW files with an added f projector that was set by agreement with VASP.", "Nothing tests how far the two crystals would react in time, or whether this interface could be grown. Other faces, endings or oxygen contents can give very different values."], "caution": "Some of these results are doubtful; see the notes after them.", "substrate": {"formula": "RbLuSe2", "space_group": "R-3m", "lattice_lengths_A": [4.111, 4.111, 23.668], "face": "(0001)", "cells_in_the_ending": 2, "outer_planes_before_relaxing": "Rb, Se₂ at 2.4 Å", "on_the_relaxed_bare_face": "each element's outermost atom lies at a depth of 0.0 Å for Rb, 2.1 Å for Se and 3.6 Å for Lu", "hse06_gap_eV": 2.65, "r2scan_rvv10_gap_without_spin_orbit_coupling_eV": 2.34, "spin_orbit_coupling_included": true, "bare_ionisation_energy_eV": 1.62, "bare_electron_affinity_eV": -1.03}, "film": {"formula": "LaSe", "space_group": "Fm-3m", "lattice_lengths_A": [6.083, 6.083, 6.083], "face": "(100)", "cells_in_the_ending": 1, "outer_planes_before_relaxing": "LaSe, LaSe at 3.0 Å", "on_the_relaxed_bare_face": "each element's outermost atom lies at a depth of 0.0 Å for Se and 0.4 Å for La", "note": "The lattice lengths are the unstrained crystal's, and the bare levels the strained film's.", "bare_work_function_eV": 2.38}, "fit": "5 cells of LaSe(100) on 6 of RbLuSe₂(0001), with [011] along [11-20], in 87.8 Å² and 112 atoms; the film is strained by −0.7% and −4.4% in the plane and +0.8% along its normal", "values": {"electron_barrier_eV": 2.58, "hole_barrier_eV": 0.08, "work_of_separation_J_per_m2": 0.19, "shortest_distance_across_A": 3.52, "interface_dipole_eV": 0.84}, "standard_errors": {"electron_barrier_eV": 0.2, "hole_barrier_eV": 0.2, "interface_dipole_eV": 0.2}, "definitions": {"electron_barrier_eV": "The substrate's conduction edge less the Fermi level.", "hole_barrier_eV": "The Fermi level less the substrate's valence edge.", "work_of_separation_J_per_m2": "The energy to part the interface into two relaxed slabs, with the film still strained.", "shortest_distance_across_A": "The shortest distance between an atom of the substrate and one of the film.", "interface_dipole_eV": "How far joining raises the film's levels against the substrate's, from where a common vacuum level puts them.", "standard_errors": "Rough allowances for tied endings, a field in a slab, charge in r²SCAN's bands or a semimetal's gap on the k-mesh. They aren't statistical, and leave out the method's own error."}, "search": ["the learned potential PET-MAD, with D3's dispersion, relaxed 32 placings, and has a work of separation of 0.23 J/m² for this one", "RbLuSe₂(0001) is made neutral by a partly filled outer plane, and ends, before relaxing and in 2 cells of its face, in Rb, Se₂ at 2.4 Å", "LaSe ends, before relaxing and in one cell of its face, in LaSe, LaSe at 3.0 Å"], "other_endings": [], "bonding": "shortest distance across 3.52 Å (Se–Rb, the film's atom first); contacts within 1.17 times their covalent radii and 0.7 Å of both atoms' shortest: Se–Rb 3.4 per nm² at 3.52–3.85 Å, La–Rb 2.3 per nm² at 4.39 Å", "structure": {"cell_A": [[-2.055, 3.56, 0.0], [-18.499, -10.681, 0.0], [0.0, 0.0, 50.4]], "symbols": "Rb Se Se Lu Lu Se Se Rb Rb Se Se Lu Lu Se Se Rb Rb Se Se Lu Lu Se Se Rb Rb Se Se Lu Lu Se Se Rb Rb Se Se Lu Lu Se Se Rb Rb Se Se Lu Lu Se Se Rb Rb Se Se Lu Lu Se Se Rb Rb Se Se Lu Lu Se Se Rb Rb Se Se Lu Lu Se Se Rb La Se La Se La Se La Se La Se La Se La Se La Se La Se La Se La Se La Se La Se La Se La Se La Se La Se La Se La Se La Se", "substrate_atoms": 72, "positions_from_the_learned_potential_A": [[-4.14, -0.01, 7.18], [-6.19, -1.19, 9.31], [-2.04, -1.18, 9.31], [-2.04, 1.2, 10.84], [-4.13, -2.38, 10.85], [-4.11, 0.0, 12.39], [-6.17, -3.56, 12.4], [-4.11, 2.37, 14.75], [-6.17, -1.19, 14.75], [-6.17, 1.19, 17.17], [-2.06, 1.19, 17.17], [-8.22, -0.0, 18.7], [-4.11, -0.0, 18.7], [-4.11, 2.37, 20.22], [-6.17, -1.19, 20.22], [-2.06, 1.19, 22.64], [-6.17, 1.19, 22.64], [-4.12, -0.0, 25.0], [-6.15, -3.55, 24.99], [-6.18, -1.19, 26.58], [-2.04, -1.18, 26.56], [-2.04, 1.2, 28.06], [-4.11, -2.37, 28.09], [-4.05, 0.04, 30.28], [-10.3, -3.57, 7.18], [-12.35, -4.75, 9.31], [-8.21, -4.74, 9.31], [-8.21, -2.37, 10.84], [-10.3, -5.94, 10.85], [-10.27, -3.56, 12.39], [-12.34, -7.12, 12.4], [-10.28, -1.19, 14.75], [-12.33, -4.75, 14.75], [-12.33, -2.37, 17.17], [-8.22, -2.37, 17.17], [-14.39, -3.56, 18.7], [-10.28, -3.56, 18.7], [-10.28, -1.19, 20.22], [-12.33, -4.75, 20.22], [-8.22, -2.37, 22.64], [-12.33, -2.37, 22.64], [-10.28, -3.56, 24.99], [-12.33, -7.12, 24.98], [-12.36, -4.76, 26.55], [-8.2, -4.73, 26.55], [-8.21, -2.37, 28.06], [-10.3, -5.94, 28.04], [-10.29, -3.56, 30.19], [-16.47, -7.14, 7.18], [-18.52, -8.31, 9.31], [-14.38, -8.3, 9.31], [-14.38, -5.93, 10.84], [-16.47, -9.5, 10.85], [-16.44, -7.12, 12.39], [-0.01, -0.0, 12.4], [-16.44, -4.75, 14.75], [-18.5, -8.31, 14.75], [-18.5, -5.93, 17.17], [-14.39, -5.93, 17.17], [-20.55, -7.12, 18.7], [-16.44, -7.12, 18.7], [-16.44, -4.75, 20.22], [-18.5, -8.31, 20.22], [-14.39, -5.93, 22.64], [-18.5, -5.93, 22.64], [-16.45, -7.12, 24.99], [-18.5, -10.68, 24.98], [-18.52, -8.32, 26.55], [-14.38, -8.3, 26.55], [-14.38, -5.92, 28.06], [-16.46, -9.5, 28.05], [-16.46, -7.12, 30.22], [-13.64, -5.52, 42.89], [-16.52, -4.8, 43.22], [-16.52, -4.81, 40.03], [-13.64, -5.52, 39.97], [-13.65, -5.52, 36.93], [-16.53, -4.8, 37.04], [-16.51, -4.79, 34.15], [-13.65, -5.51, 33.72], [-9.94, -3.38, 42.89], [-12.82, -2.67, 43.22], [-12.82, -2.67, 40.03], [-9.94, -3.38, 39.97], [-9.94, -3.38, 36.91], [-12.82, -2.66, 37.03], [-12.85, -2.67, 34.12], [-9.95, -3.37, 33.7], [-6.24, -1.24, 42.89], [-9.12, -0.53, 43.22], [-9.12, -0.53, 40.03], [-6.24, -1.25, 39.97], [-6.24, -1.24, 36.93], [-9.12, -0.53, 37.01], [-9.1, -0.52, 34.09], [-6.23, -1.23, 33.71], [-2.54, 0.89, 42.89], [-5.42, 1.61, 43.22], [-5.42, 1.6, 40.03], [-2.54, 0.89, 39.97], [-2.54, 0.9, 36.91], [-5.42, 1.61, 37.05], [-5.43, 1.61, 34.16], [-2.57, 0.89, 33.68], [-17.34, -7.65, 42.89], [-20.22, -6.94, 43.22], [-20.22, -6.94, 40.03], [-17.34, -7.65, 39.97], [-17.35, -7.65, 36.91], [-20.23, -6.94, 37.0], [-20.24, -6.94, 34.07], [-17.34, -7.64, 33.69]], "relaxed_positions_A": [[-4.14, -0.01, 7.18], [-6.19, -1.19, 9.31], [-2.04, -1.18, 9.31], [-2.04, 1.2, 10.84], [-4.13, -2.38, 10.85], [-4.11, 0.0, 12.39], [-6.17, -3.56, 12.4], [-4.11, 2.37, 14.75], [-6.17, -1.19, 14.75], [-6.17, 1.19, 17.17], [-2.06, 1.19, 17.17], [-8.22, 0.0, 18.7], [-4.11, 0.0, 18.7], [-4.11, 2.37, 20.22], [-6.17, -1.19, 20.22], [-2.06, 1.19, 22.64], [-6.17, 1.19, 22.64], [-4.11, 0.0, 25.07], [-6.15, -3.55, 25.06], [-6.18, -1.19, 26.6], [-2.04, -1.17, 26.6], [-2.03, 1.2, 28.11], [-4.12, -2.38, 28.12], [-4.09, 0.01, 30.24], [-10.3, -3.57, 7.18], [-12.35, -4.75, 9.31], [-8.21, -4.74, 9.31], [-8.21, -2.37, 10.84], [-10.3, -5.94, 10.85], [-10.27, -3.56, 12.39], [-12.34, -7.12, 12.4], [-10.28, -1.19, 14.75], [-12.33, -4.75, 14.75], [-12.33, -2.37, 17.17], [-8.22, -2.37, 17.17], [-14.39, -3.56, 18.7], [-10.28, -3.56, 18.7], [-10.28, -1.19, 20.22], [-12.33, -4.75, 20.22], [-8.22, -2.37, 22.64], [-12.33, -2.37, 22.64], [-10.28, -3.56, 25.07], [-12.33, -7.12, 25.05], [-12.36, -4.76, 26.58], [-8.2, -4.73, 26.59], [-8.2, -2.36, 28.12], [-10.3, -5.95, 28.09], [-10.28, -3.56, 30.2], [-16.47, -7.14, 7.18], [-18.52, -8.31, 9.31], [-14.38, -8.3, 9.31], [-14.38, -5.93, 10.84], [-16.47, -9.5, 10.85], [-16.44, -7.12, 12.39], [-0.01, -0.0, 12.4], [-16.44, -4.75, 14.75], [-18.5, -8.31, 14.75], [-18.5, -5.93, 17.17], [-14.39, -5.93, 17.17], [-20.55, -7.12, 18.7], [-16.44, -7.12, 18.7], [-16.44, -4.75, 20.22], [-18.5, -8.31, 20.22], [-14.39, -5.93, 22.64], [-18.5, -5.93, 22.64], [-16.45, -7.12, 25.06], [-18.5, -10.68, 25.05], [-18.52, -8.32, 26.58], [-14.37, -8.29, 26.59], [-14.38, -5.92, 28.11], [-16.47, -9.51, 28.09], [-16.47, -7.13, 30.21], [-13.64, -5.5, 42.87], [-16.52, -4.79, 43.2], [-16.52, -4.8, 40.0], [-13.64, -5.51, 39.95], [-13.64, -5.51, 36.87], [-16.52, -4.8, 37.01], [-16.51, -4.79, 34.09], [-13.65, -5.51, 33.7], [-9.94, -3.37, 42.87], [-12.82, -2.66, 43.2], [-12.82, -2.66, 40.0], [-9.94, -3.37, 39.95], [-9.94, -3.37, 36.85], [-12.82, -2.66, 36.99], [-12.84, -2.67, 34.06], [-9.94, -3.37, 33.7], [-6.24, -1.23, 42.87], [-9.12, -0.52, 43.2], [-9.12, -0.52, 40.0], [-6.24, -1.23, 39.95], [-6.24, -1.23, 36.86], [-9.12, -0.52, 36.97], [-9.1, -0.51, 34.02], [-6.23, -1.23, 33.68], [-2.54, 0.9, 42.87], [-5.42, 1.62, 43.2], [-5.42, 1.61, 40.0], [-2.55, 0.9, 39.95], [-2.54, 0.9, 36.84], [-5.42, 1.61, 37.02], [-5.43, 1.61, 34.11], [-2.56, 0.89, 33.66], [-17.34, -7.64, 42.87], [-20.22, -6.93, 43.2], [-20.22, -6.93, 40.0], [-17.34, -7.64, 39.95], [-17.35, -7.65, 36.84], [-20.22, -6.93, 36.96], [-20.23, -6.94, 34.0], [-17.34, -7.64, 33.68]], "largest_force_eV_per_A": 0.019}, "notes_on_the_results": {"warnings": ["Alone, the slab of RbLuSe₂ has states deep in its gap, as a face that isn't fully reconstructed does. Its bare levels, the dipole and the work may therefore be far from a real surface's, and so may the line-up where the crystals hardly bond.", "The Fermi level has reached r²SCAN's own valence band, whose carriers hold it back, so the barriers are less sure. The edges are read just behind the relaxed atoms."]}, "run_times": ["structure search with the learned potential PET-MAD and D3 (112 atoms): 91 s on 16 vCPUs (Intel Xeon).", "r²SCAN+rVV10 potentials and edges of a bulk crystal in our DFT code (4 atoms): 6 s on 16 vCPUs (AMD EPYC).", "HSE06 band edges of a bulk crystal in our DFT code (4 atoms): 39 s on 16 vCPUs (AMD EPYC).", "r²SCAN+rVV10 relaxation of a slab in our DFT code, 2 runs (72 to 112 atoms): 980 to 5,734 s each on 16 vCPUs (AMD EPYC, Intel Xeon).", "r²SCAN+rVV10 single point of a slab in our DFT code (112 atoms): 1,603 s on 60 vCPUs (Intel Xeon).", "r²SCAN+rVV10 single point of a slab in our DFT code (72 atoms): 1,214 s on 16 vCPUs (Intel Xeon).", "r²SCAN+rVV10 relaxation of a slab in our DFT code (40 atoms): 75 s on 16 vCPUs (Intel Xeon).", "r²SCAN+rVV10 single point of a slab in our DFT code (40 atoms): 134 s on 16 vCPUs (Intel Xeon)."]}